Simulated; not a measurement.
{"formula": "Mo12PtGe3", "space_group": "Pmmm", "property": "orbital make-up of the electronic states", "method": {"name": "r²SCAN, with Löwdin's projections of the states", "program": "our DFT code", "known_error": "In our tests on 61 crystals, our DFT code and VASP agreed within 0.05 eV on a centre and 1 point on a share nine times in ten, but another choice of orbitals often changes a share by 10 to 60% of itself, and typically moves a centre by 0.1 eV, or by 0.3 for an early metal's d and 0.7 for a metal's p."}, "notes": ["Our DFT code projects the states on free atoms' orbitals, made orthogonal by Löwdin's method, and our own script averages over energy, so counts and shares are approximate.", "A shell's centre is the mean energy of the middle 80% of its filled states, over all its element's atoms, and its marks are the means around their 10% and 90% points. Its count includes its share of the bonds, so a formally empty shell has one too.", "Energies are from the Fermi level, and states are counted down to −12 eV, or −17 for Mo 4d, Ge 4s and Ge 4p. A shell may have gaps between its marks, so its centre is a mean and needn't be a level. Weight in a distant band can pull a mark far out, and the centre too.", "Densities of states are of both spins, and are converged to about 5%, except beside narrow peaks and in dips. Those at the Fermi level are averaged over about 0.1 eV, so beside a steep edge they take in its tail.", "The rest of the states lies in shells that aren't named, such as most elements' outer s, or in no orbital, as between the atoms. Most metals' empty p shells aren't projected on, so their neighbours' counts and shares take in part of that weight.", "These states are calculated without spin–orbit coupling, which would split Pt 5d."], "values": {"filled_shells": {"Mo 4d": {"electrons_per_atom": 5.3, "centre_eV": -2.95, "lower_mark_eV": -5.5, "upper_mark_eV": -0.8}, "Pt 5d": {"electrons_per_atom": 8.7, "centre_eV": -4.47, "lower_mark_eV": -5.7, "upper_mark_eV": -1.5}, "Ge 4s": {"electrons_per_atom": 1.2, "centre_eV": -10.26, "lower_mark_eV": -10.8, "upper_mark_eV": -6.4}, "Ge 4p": {"electrons_per_atom": 2.9, "centre_eV": -4.43, "lower_mark_eV": -6.0, "upper_mark_eV": -1.7}}, "states_at_the_fermi_level_per_eV_per_atom": 0.45, "mean_states_per_eV_per_atom_in_ranges_from_the_fermi_level": {"−1.5 to 0 eV": 0.7, "−0.3 to 0 eV": 0.44, "0 to 0.3 eV": 0.5, "0 to 1.5 eV": 0.68}, "shares_at_the_fermi_level_percent": {"Mo 4d": 85, "Pt 5d": 5, "Ge 4p": 4, "the rest": 5}, "states_at_the_fermi_level_per_eV_per_atom_of_its_element": {"Mo 4d": 0.51, "Pt 5d": 0.37, "Ge 4s": 0.008, "Ge 4p": 0.1}}, "structure": {"cell": {"a": 4.944, "b": 4.952, "c": 9.9}, "sites": [["Mo", "2m", 0, 0.2443, 0], ["Mo", "2n", 0, 0.2511, 0.5], ["Mo", "2s", 0.5, 0, 0.1275], ["Mo", "2s", 0.5, 0, 0.376], ["Mo", "4x", 0.2461, 0.5, 0.2513], ["Pt", "1f", 0.5, 0.5, 0], ["Ge", "1h", 0.5, 0.5, 0.5], ["Ge", "2q", 0, 0, 0.2506]], "relaxed_in": "r²SCAN", "starting_structure": "a guess, made by putting other elements into another crystal's structure, and relaxing or resizing it with learned potentials"}, "ground_state": {"method": "r²SCAN", "program": "our DFT code", "energy_above_hull_meV_per_atom": 4, "magnetic_order": "none"}, "notes_on_the_results": {"notes": ["Within 1.5 eV of the Fermi level the density of states, per eV and atom and averaged over about 0.1 eV, is highest (1.05) at −1.40 eV. Within 1.5 eV of the Fermi level it is lowest (0.44) at −0.05 eV."]}, "run_times": {"this_property": ["Our DFT code, r²SCAN single point with density of states (16 atoms, 196 k-points, 1,183-point k-mesh for the density of states): 50 s on 16 vCPUs (AMD EPYC)."]}}